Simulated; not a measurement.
{"formula": "Fr2GaCl5", "space_group": "I4mm", "property": "Bader charges", "method": {"name": "r²SCAN+rVV10, with Bader's analysis of the density", "program": "our DFT code", "known_error": "In our tests on over 100 crystals, our DFT code's and VASP's mean charges of an element differed by 0.01 e in the median, and by about 0.3 e at most, in perchlorates, where our DFT code's match a calculation with all the electrons."}, "notes": ["A Bader charge is not an oxidation state: in a salt it's usually smaller, and in an alloy it also counts how the atoms share the space.", "Our own script averages the atoms' charges, and gives any maximum of the density on a bond between two like atoms of a non-metal or metalloid to those atoms.", "The values leave out spin–orbit coupling.", "The remaining notes are on the crystal's structure and ground state.", "Nearly all the compounds of Fr from which the hull is built are copies of like elements' compounds, so a missing competing phase is likelier than usual.", "The gap of a halide in r²SCAN+rVV10 is typically 25 to 35% too narrow, by our tests."], "structure": {"cell": {"a": 7.509, "c": 9.826}, "sites": [["Fr", "4b", 0, 0.5, 0], ["Ga", "2a", 0, 0, 0.204], ["Cl", "2a", 0, 0, 0.9782], ["Cl", "8c", 0.2145, 0.2145, 0.2543]], "relaxed_in": "r²SCAN+rVV10", "starting_structure": "a guess, made by putting other elements into another crystal's structure, with its cell estimated from like compounds, by learned potentials and a fit to DFT's volumes"}, "values": {"mean_charges_e": {"Fr": 0.89, "Ga": 1.66, "Cl": -0.69}, "mean_basin_volumes_Å3": {"Fr": 41.6, "Ga": 10.3, "Cl": 32.5}}, "ground_state": {"method": "r²SCAN+rVV10", "program": "our DFT code", "energy_above_hull_meV_per_atom": 36, "magnetic_order": "none"}, "notes_on_the_results": {"notes": ["The basins leave out 8% of the cell, where the density is under 0.001 electrons per bohr³."]}, "run_times": {"this_property": ["Our DFT code, r²SCAN+rVV10 single point with Bader charges (8 atoms, 5×5×5 k-mesh): 59 s on 4 vCPUs (Intel Xeon)."]}}